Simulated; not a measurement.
{"material": "C2/m As₂Te₃(001) on R-3m RbLaO₂(10-14)", "family": "junctions of semiconductors and insulators", "design": {"substrate": "RbLaO2", "film": "As2Te3", "fit": 1}, "method": "One abrupt interface between two stoichiometric slabs in vacuum, at 0 K, with the film strained to the substrate. Indices are on the axes of each space group's standard setting. Each crystal was relaxed beforehand in r²SCAN+rVV10 in VASP. The learned potential PET-MAD ranked its faces and endings, and with D3 chose the arrangement, and but for magnetic metals and some other magnets set the film's thinning and inner displacements and each slab's far face, which DFT holds as they are. r²SCAN+rVV10 in our DFT code (PAW, 480 eV, dipole correction) relaxed up to 6 Å on each side of the interface, and the same atoms of each slab alone, for up to three pairs of endings. The values are those of the pair with the highest work of separation less the cost of its two cuts, which is the potential's less what the bare slabs gain in DFT. Band edges are those of the unstrained bulk crystals in HSE06, plus any spin–orbit shift from r²SCAN in VASP, lined up by the atoms' potentials in each slab's middle, and followed to the interface along any field there.", "check_against_measurements": {"summary": "The valence offsets were compared with published measurements on 103 pairs, whatever face was measured, and the conduction offsets on 40, many of them derived from measured gaps. They were 0.91 and 0.93 eV off (root mean square). Half of the valence offsets were within 0.38 eV, but 19 missed by over 1 eV, and the worst by 3.9 eV. Sorted afterwards, those with a face that is said to be made neutral by a partly filled plane, or with a warning of a field, did no better than predicting no change, and those with a gap of over 6 eV were about 1.2 eV off. The work and the dipole are unchecked. About a fifth of the library was added after this comparison: most of its magnets, ordered alloys and semimetals, every crystal of over 24 atoms, and those with Pr, Nd or a noble gas.", "properties": {"valence offset": {"bar": "missed, with a mean error in a change of 0.92 eV, against a bar of 0.35 and 1.76 for predicting no change", "least_change_taken_as_resolved": "0.95 eV"}, "conduction offset": {"bar": "missed, with a mean error in a change of 0.70 eV, against a bar of 0.35 and 1.42 for predicting no change", "least_change_taken_as_resolved": "0.95 eV"}}}, "known_limit": "Our DFT code often warns that a k-mesh, which is shifted off Γ, lacks the crystal's symmetry. For 107 bulk crystals with that warning, the HSE06 gaps were within 0.1 eV of VASP's. Its effect on the slabs is untested.", "warnings": ["Spin–orbit coupling may close or invert As₂Te₃'s gap, which these edges don't allow for, so they may be out by a few tenths of an eV.", "Nothing tests how far the two crystals would react in time, or whether this interface could be grown. Other faces, endings or oxygen contents can give very different values."], "substrate": {"formula": "RbLaO2", "space_group": "R-3m", "lattice_lengths_A": [3.722, 3.722, 19.47], "face": "(10-14)", "cells_in_the_ending": 1, "outer_planes_before_relaxing": "RbLaO, O at 0.5 Å, RbLaO at 2.8 Å", "on_the_relaxed_bare_face": "each element's outermost atom lies at a depth of 0.0 Å for Rb, 0.1 Å for O and 0.3 Å for La", "hse06_gap_eV": 4.75, "r2scan_rvv10_gap_without_spin_orbit_coupling_eV": 3.78, "spin_orbit_coupling_included": true, "bare_ionisation_energy_eV": 4.5, "bare_electron_affinity_eV": -0.24}, "film": {"formula": "As2Te3", "space_group": "C2/m", "lattice_lengths_A": [14.653, 4.022, 10.022], "face": "(001)", "cells_in_the_ending": 1, "outer_planes_before_relaxing": "As, Te at 1.0 Å, Te at 1.5 Å, As at 3.0 Å", "on_the_relaxed_bare_face": "each element's outermost atom lies at a depth of 0.0 Å for As and 0.8 Å for Te", "note": "The lattice lengths are the unstrained crystal's, and the bare levels the strained film's.", "hse06_gap_eV": 0.67, "r2scan_rvv10_gap_without_spin_orbit_coupling_eV": 0.57, "spin_orbit_coupling_included": true, "bare_ionisation_energy_eV": 4.86, "bare_electron_affinity_eV": 4.2}, "fit": "4 cells of As₂Te₃(001) on 4 of RbLaO₂(10-14), with [110] along [1-210], in 115.9 Å² and 232 atoms; the film is strained by +1.1% and −2.7% in the plane and +0.9% along its normal", "values": {"valence_offset_eV": 1.4, "conduction_offset_eV": -2.68, "work_of_separation_J_per_m2": 0.51, "shortest_distance_across_A": 1.78, "interface_dipole_eV": 1.77, "alignment": "straddling (type I), with the lower conduction edge in As₂Te₃ and the higher valence edge in As₂Te₃"}, "standard_errors": {}, "definitions": {"valence_offset_eV": "The film's valence edge less the substrate's.", "conduction_offset_eV": "The film's conduction edge less the substrate's.", "work_of_separation_J_per_m2": "The energy to part the interface into two relaxed slabs, with the film still strained.", "shortest_distance_across_A": "The shortest distance between an atom of the substrate and one of the film.", "interface_dipole_eV": "How far joining raises the film's levels against the substrate's, from where a common vacuum level puts them."}, "search": ["the learned potential PET-MAD, with D3's dispersion, relaxed 32 placings, and has a work of separation of 0.61 J/m² for this one", "RbLaO₂ ends, before relaxing and in one cell of its face, in RbLaO, O at 0.5 Å, RbLaO at 2.8 Å", "As₂Te₃ ends, before relaxing and in one cell of its face, in As, Te at 1.0 Å, Te at 1.5 Å, As at 3.0 Å"], "other_endings": [], "bonding": "shortest distance across 1.78 Å (As–O, the film's atom first); contacts within 1.17 times their covalent radii and 0.7 Å of both atoms' shortest: As–O 0.9 per nm² at 1.78 Å, As–Rb 2.6 per nm² at 3.34–3.69 Å, As–La 2.6 per nm² at 3.42–3.65 Å, Te–Rb 4.3 per nm² at 3.67–4.08 Å, Te–La 1.7 per nm² at 3.83–4.03 Å", "structure": {"cell_A": [[-7.445, 0.0, 0.0], [-3.722, -15.569, 0.0], [0.0, 0.0, 61.44]], "symbols": "O Rb La O O Rb La O O Rb La O O Rb La O O Rb La O O Rb La O O Rb La O O Rb La O O Rb La O O Rb La O O Rb La O O Rb La O O Rb La O O Rb La O O Rb La O O Rb La O O Rb La O O Rb La O O Rb La O O Rb La O O Rb La O O Rb La O O Rb La O O Rb La O O Rb La O O Rb La O O Rb La O O Rb La O As Te Te As Te Te As Te Te As As Te Te As Te Te As Te Te As As Te Te As Te Te As Te Te As As Te Te As Te Te As Te Te As As Te Te As Te Te As Te Te As As Te Te As Te Te As Te Te As As Te Te As Te Te As Te Te As As Te Te As Te Te As Te Te As As Te Te As Te Te As Te Te As As Te Te As Te Te As Te Te As As Te Te As Te Te As Te Te As As Te Te As Te Te As Te Te As", "substrate_atoms": 112, "positions_from_the_learned_potential_A": [[-5.58, -0.51, 7.03], [-3.72, -2.88, 6.82], [-3.72, -6.84, 7.14], [-5.58, -5.17, 7.32], [-3.72, -6.57, 9.47], [-5.58, -1.13, 9.76], [-5.59, -4.94, 9.69], [-7.44, -3.39, 9.97], [-5.58, -4.81, 12.18], [-3.72, -7.12, 12.42], [-3.72, -3.23, 12.42], [-5.58, -1.64, 12.66], [-3.72, -3.03, 14.87], [-5.58, -5.34, 15.11], [-5.58, -1.45, 15.11], [-7.44, -7.65, 15.35], [-5.58, -1.25, 17.56], [-3.72, -3.56, 17.8], [-3.72, -7.45, 17.8], [-5.58, -5.87, 18.03], [-3.74, -7.34, 20.22], [-5.62, -1.84, 20.46], [-5.63, -5.74, 20.54], [-7.49, -4.14, 20.75], [-5.67, -5.54, 22.83], [-7.66, -7.58, 23.82], [-7.51, -3.88, 23.15], [-5.66, -2.45, 23.1], [-1.86, -0.51, 7.03], [-7.44, -2.88, 6.82], [-7.45, -6.84, 7.14], [-1.86, -5.17, 7.32], [-7.44, -6.57, 9.47], [-1.86, -1.13, 9.76], [-1.86, -4.94, 9.69], [-3.72, -3.39, 9.97], [-1.86, -4.81, 12.18], [-7.44, -7.12, 12.42], [-7.44, -3.23, 12.42], [-1.86, -1.64, 12.66], [-7.44, -3.03, 14.87], [-1.86, -5.34, 15.11], [-1.86, -1.45, 15.11], [-3.72, -7.65, 15.35], [-1.86, -1.25, 17.56], [-7.44, -3.56, 17.8], [-7.44, -7.45, 17.8], [-1.86, -5.87, 18.03], [-7.46, -7.33, 20.19], [-1.86, -1.82, 20.45], [-1.89, -5.74, 20.52], [-3.76, -4.14, 20.73], [-1.92, -5.51, 22.85], [-3.65, -7.67, 23.46], [-3.79, -3.86, 23.11], [-1.91, -2.44, 23.06], [-5.58, -8.29, 7.03], [-3.72, -10.67, 6.82], [-3.72, -14.63, 7.14], [-5.58, -12.96, 7.32], [-3.72, -14.35, 9.47], [-5.58, -8.91, 9.76], [-5.59, -12.73, 9.69], [-7.44, -11.17, 9.97], [-5.58, -12.6, 12.18], [-3.72, -14.9, 12.42], [-3.72, -11.01, 12.42], [-5.58, -9.43, 12.66], [-3.72, -10.82, 14.87], [-5.58, -13.12, 15.11], [-5.58, -9.23, 15.11], [-7.44, -15.43, 15.35], [-5.58, -9.04, 17.56], [-3.72, -11.34, 17.8], [-3.72, -15.24, 17.8], [-5.58, -13.65, 18.03], [-3.68, -15.06, 20.19], [-5.58, -9.52, 20.67], [-5.54, -13.5, 20.52], [-7.4, -11.91, 20.82], [-5.5, -13.28, 22.83], [-3.73, -0.07, 23.2], [-7.47, -11.8, 23.18], [-5.47, -10.26, 23.71], [-9.31, -8.29, 7.03], [-7.44, -10.67, 6.82], [-7.45, -14.63, 7.14], [-9.31, -12.96, 7.32], [-7.44, -14.35, 9.47], [-9.3, -8.91, 9.76], [-9.31, -12.73, 9.69], [-3.72, -11.17, 9.97], [-9.31, -12.6, 12.18], [-7.44, -14.9, 12.42], [-7.44, -11.01, 12.42], [-9.31, -9.43, 12.66], [-7.44, -10.82, 14.87], [-9.31, -13.12, 15.11], [-9.31, -9.23, 15.11], [-3.72, -15.43, 15.35], [-9.31, -9.04, 17.56], [-7.44, -11.34, 17.8], [-7.44, -15.24, 17.8], [-9.31, -13.65, 18.03], [-7.44, -15.06, 20.21], [-9.29, -9.58, 20.54], [-9.28, -13.52, 20.49], [-3.68, -11.92, 20.85], [-9.23, -13.37, 22.89], [-7.43, -0.21, 23.6], [-3.57, -11.88, 23.26], [-9.24, -10.37, 23.16], [-6.3, -9.18, 54.62], [-9.61, -12.47, 53.76], [-5.73, -11.38, 53.17], [-8.37, -10.68, 51.79], [-3.34, -10.06, 50.67], [-7.87, -12.88, 50.02], [-10.29, -12.24, 48.91], [-5.41, -11.51, 47.44], [-8.99, -10.48, 46.96], [-3.89, -9.84, 45.94], [-8.09, -12.85, 44.64], [-3.0, -12.22, 43.63], [-6.55, -11.19, 43.16], [-9.13, -10.44, 41.68], [-4.11, -9.82, 40.58], [-8.63, -12.67, 39.93], [-3.61, -12.03, 38.82], [-6.19, -11.3, 37.36], [-9.76, -10.27, 36.88], [-4.66, -9.63, 35.86], [-8.86, -12.63, 34.56], [-3.77, -12.0, 33.55], [-7.33, -10.97, 33.07], [-2.45, -10.23, 31.6], [-4.89, -9.64, 30.41], [-9.44, -12.4, 29.73], [-4.37, -11.76, 28.64], [-7.15, -11.21, 26.98], [-3.21, -10.04, 26.49], [-5.58, -9.62, 25.41], [-5.37, -5.29, 54.62], [-8.68, -8.58, 53.76], [-4.8, -7.49, 53.17], [-7.44, -6.79, 51.79], [-2.41, -6.17, 50.67], [-6.94, -8.99, 50.02], [-9.36, -8.35, 48.91], [-4.48, -7.62, 47.44], [-8.06, -6.59, 46.96], [-2.96, -5.95, 45.94], [-7.16, -8.96, 44.64], [-2.07, -8.33, 43.63], [-5.62, -7.29, 43.16], [-8.2, -6.55, 41.68], [-3.18, -5.92, 40.58], [-7.7, -8.78, 39.93], [-2.68, -8.13, 38.82], [-5.26, -7.41, 37.36], [-8.83, -6.38, 36.88], [-3.73, -5.73, 35.86], [-7.93, -8.74, 34.56], [-2.84, -8.11, 33.55], [-6.4, -7.08, 33.07], [-1.52, -6.34, 31.6], [-3.92, -5.75, 30.43], [-8.51, -8.53, 29.79], [-3.52, -7.89, 28.63], [-6.16, -7.02, 27.47], [-2.2, -6.1, 26.73], [-4.68, -5.41, 26.07], [-4.44, -1.39, 54.62], [-7.75, -4.69, 53.76], [-3.87, -3.59, 53.17], [-6.51, -2.9, 51.79], [-1.48, -2.27, 50.67], [-6.01, -5.09, 50.02], [-8.43, -4.46, 48.91], [-3.55, -3.73, 47.44], [-7.12, -2.7, 46.96], [-2.03, -2.06, 45.94], [-6.23, -5.07, 44.64], [-1.14, -4.43, 43.63], [-4.69, -3.4, 43.16], [-7.27, -2.66, 41.68], [-2.25, -2.03, 40.58], [-6.77, -4.89, 39.93], [-1.75, -4.24, 38.82], [-4.32, -3.51, 37.36], [-7.9, -2.48, 36.88], [-2.8, -1.84, 35.86], [-7.0, -4.85, 34.56], [-1.91, -4.22, 33.55], [-5.46, -3.19, 33.07], [-0.59, -2.44, 31.6], [-2.99, -1.79, 30.46], [-7.52, -4.59, 29.9], [-2.44, -4.04, 28.76], [-5.16, -3.25, 27.54], [-1.16, -2.3, 26.75], [-3.59, -1.76, 26.04], [-7.23, -13.07, 54.62], [-6.82, -0.8, 53.76], [-6.66, -15.27, 53.17], [-9.3, -14.57, 51.79], [-4.27, -13.95, 50.67], [-5.08, -1.2, 50.02], [-7.5, -0.57, 48.91], [-6.35, -15.41, 47.44], [-9.92, -14.38, 46.96], [-4.82, -13.73, 45.94], [-5.3, -1.17, 44.64], [-0.21, -0.54, 43.63], [-7.49, -15.08, 43.16], [-10.06, -14.33, 41.68], [-5.04, -13.71, 40.58], [-5.84, -1.0, 39.93], [-0.82, -0.35, 38.82], [-7.12, -15.19, 37.36], [-10.69, -14.16, 36.88], [-5.59, -13.52, 35.86], [-6.07, -0.96, 34.56], [-0.98, -0.33, 33.55], [-8.26, -14.86, 33.07], [-3.38, -14.12, 31.6], [-5.79, -13.49, 30.4], [-6.6, -0.74, 29.85], [-1.54, -0.15, 28.76], [-8.0, -15.09, 27.41], [-4.0, -13.91, 26.63], [-6.45, -13.53, 25.89]], "relaxed_positions_A": [[-5.58, -0.51, 7.03], [-3.72, -2.88, 6.82], [-3.72, -6.84, 7.14], [-5.58, -5.17, 7.32], [-3.72, -6.57, 9.47], [-5.58, -1.13, 9.76], [-5.59, -4.94, 9.69], [-7.44, -3.39, 9.97], [-5.58, -4.81, 12.18], [-3.72, -7.12, 12.42], [-3.72, -3.23, 12.42], [-5.58, -1.64, 12.66], [-3.72, -3.03, 14.87], [-5.58, -5.34, 15.11], [-5.58, -1.45, 15.11], [-7.44, -7.65, 15.35], [-5.58, -1.25, 17.56], [-3.72, -3.56, 17.8], [-3.72, -7.45, 17.8], [-5.58, -5.87, 18.03], [-3.74, -7.31, 20.27], [-5.62, -1.82, 20.44], [-5.62, -5.72, 20.52], [-7.48, -4.1, 20.77], [-5.65, -5.53, 22.87], [-7.63, -7.57, 23.69], [-7.49, -3.86, 23.13], [-5.64, -2.41, 23.12], [-1.86, -0.51, 7.03], [-7.44, -2.88, 6.82], [-7.45, -6.84, 7.14], [-1.86, -5.17, 7.32], [-7.44, -6.57, 9.47], [-1.86, -1.13, 9.76], [-1.86, -4.94, 9.69], [-3.72, -3.39, 9.97], [-1.86, -4.81, 12.18], [-7.44, -7.12, 12.42], [-7.44, -3.23, 12.42], [-1.86, -1.64, 12.66], [-7.44, -3.03, 14.87], [-1.86, -5.34, 15.11], [-1.86, -1.45, 15.11], [-3.72, -7.65, 15.35], [-1.86, -1.25, 17.56], [-7.44, -3.56, 17.8], [-7.44, -7.45, 17.8], [-1.86, -5.87, 18.03], [-7.46, -7.31, 20.24], [-1.85, -1.81, 20.44], [-1.88, -5.72, 20.51], [-3.75, -4.1, 20.76], [-1.91, -5.49, 22.87], [-3.65, -7.66, 23.36], [-3.76, -3.85, 23.1], [-1.91, -2.4, 23.11], [-5.58, -8.29, 7.03], [-3.72, -10.67, 6.82], [-3.72, -14.63, 7.14], [-5.58, -12.96, 7.32], [-3.72, -14.35, 9.47], [-5.58, -8.91, 9.76], [-5.59, -12.73, 9.69], [-7.44, -11.17, 9.97], [-5.58, -12.6, 12.18], [-3.72, -14.9, 12.42], [-3.72, -11.01, 12.42], [-5.58, -9.43, 12.66], [-3.72, -10.82, 14.87], [-5.58, -13.12, 15.11], [-5.58, -9.23, 15.11], [-7.44, -15.43, 15.35], [-5.58, -9.04, 17.56], [-3.72, -11.34, 17.8], [-3.72, -15.24, 17.8], [-5.58, -13.65, 18.03], [-3.69, -15.03, 20.24], [-5.58, -9.51, 20.58], [-5.55, -13.49, 20.51], [-7.4, -11.87, 20.83], [-5.52, -13.24, 22.87], [-3.74, -0.06, 23.15], [-7.49, -11.77, 23.15], [-5.49, -10.21, 23.81], [-9.31, -8.29, 7.03], [-7.44, -10.67, 6.82], [-7.45, -14.63, 7.14], [-9.31, -12.96, 7.32], [-7.44, -14.35, 9.47], [-9.3, -8.91, 9.76], [-9.31, -12.73, 9.69], [-3.72, -11.17, 9.97], [-9.31, -12.6, 12.18], [-7.44, -14.9, 12.42], [-7.44, -11.01, 12.42], [-9.31, -9.43, 12.66], [-7.44, -10.82, 14.87], [-9.31, -13.12, 15.11], [-9.31, -9.23, 15.11], [-3.72, -15.43, 15.35], [-9.31, -9.04, 17.56], [-7.44, -11.34, 17.8], [-7.44, -15.24, 17.8], [-9.31, -13.65, 18.03], [-7.44, -15.03, 20.25], [-9.3, -9.56, 20.5], [-9.29, -13.5, 20.47], [-3.69, -11.88, 20.88], [-9.23, -13.32, 22.92], [-7.43, -0.16, 23.52], [-3.57, -11.84, 23.23], [-9.25, -10.31, 23.15], [-6.34, -9.12, 54.61], [-9.65, -12.41, 53.76], [-5.78, -11.32, 53.16], [-8.41, -10.62, 51.79], [-3.38, -10.0, 50.67], [-7.91, -12.82, 50.01], [-10.33, -12.18, 48.9], [-5.46, -11.45, 47.44], [-9.03, -10.42, 46.96], [-3.93, -9.78, 45.94], [-8.14, -12.79, 44.64], [-3.04, -12.16, 43.63], [-6.6, -11.13, 43.15], [-9.17, -10.38, 41.67], [-4.16, -9.76, 40.57], [-8.67, -12.61, 39.93], [-3.66, -11.97, 38.82], [-6.23, -11.24, 37.36], [-9.8, -10.21, 36.88], [-4.7, -9.57, 35.86], [-8.91, -12.57, 34.56], [-3.81, -11.94, 33.55], [-7.37, -10.91, 33.07], [-2.5, -10.17, 31.59], [-4.93, -9.6, 30.42], [-9.45, -12.34, 29.81], [-4.37, -11.7, 28.64], [-7.06, -11.22, 27.11], [-3.17, -10.03, 26.58], [-5.56, -9.58, 25.48], [-5.41, -5.23, 54.61], [-8.72, -8.52, 53.76], [-4.85, -7.43, 53.16], [-7.48, -6.73, 51.79], [-2.45, -6.11, 50.67], [-6.98, -8.93, 50.01], [-9.4, -8.29, 48.9], [-4.53, -7.56, 47.44], [-8.1, -6.53, 46.96], [-3.0, -5.89, 45.94], [-7.21, -8.9, 44.64], [-2.11, -8.27, 43.63], [-5.67, -7.23, 43.15], [-8.24, -6.49, 41.67], [-3.23, -5.86, 40.57], [-7.74, -8.72, 39.93], [-2.73, -8.07, 38.82], [-5.3, -7.35, 37.36], [-8.87, -6.32, 36.88], [-3.77, -5.68, 35.86], [-7.98, -8.68, 34.56], [-2.88, -8.05, 33.55], [-6.44, -7.02, 33.07], [-1.56, -6.28, 31.59], [-3.95, -5.69, 30.46], [-8.55, -8.48, 29.83], [-3.57, -7.84, 28.66], [-6.2, -7.01, 27.56], [-2.23, -6.1, 26.79], [-4.72, -5.44, 26.1], [-4.48, -1.33, 54.61], [-7.79, -4.63, 53.76], [-3.92, -3.54, 53.16], [-6.55, -2.84, 51.79], [-1.52, -2.21, 50.67], [-6.05, -5.03, 50.01], [-8.47, -4.4, 48.9], [-3.6, -3.67, 47.44], [-7.17, -2.64, 46.96], [-2.07, -2.0, 45.94], [-6.28, -5.01, 44.64], [-1.18, -4.37, 43.63], [-4.74, -3.34, 43.15], [-7.31, -2.6, 41.67], [-2.3, -1.97, 40.57], [-6.81, -4.83, 39.93], [-1.8, -4.18, 38.82], [-4.37, -3.46, 37.36], [-7.94, -2.42, 36.88], [-2.84, -1.78, 35.86], [-7.05, -4.79, 34.56], [-1.95, -4.16, 33.55], [-5.51, -3.13, 33.07], [-0.63, -2.38, 31.59], [-3.02, -1.75, 30.46], [-7.52, -4.57, 29.93], [-2.44, -3.99, 28.77], [-5.09, -3.24, 27.59], [-1.16, -2.28, 26.8], [-3.59, -1.71, 26.05], [-7.27, -13.01, 54.61], [-6.86, -0.74, 53.76], [-6.71, -15.21, 53.16], [-9.34, -14.51, 51.79], [-4.31, -13.89, 50.67], [-5.12, -1.14, 50.01], [-7.54, -0.51, 48.9], [-6.39, -15.35, 47.44], [-9.96, -14.32, 46.96], [-4.86, -13.67, 45.94], [-5.34, -1.11, 44.64], [-0.25, -0.48, 43.63], [-7.53, -15.02, 43.15], [-10.1, -14.28, 41.67], [-5.09, -13.65, 40.57], [-5.88, -0.94, 39.93], [-0.87, -0.29, 38.82], [-7.16, -15.13, 37.36], [-10.73, -14.1, 36.88], [-5.63, -13.46, 35.86], [-6.12, -0.9, 34.56], [-1.02, -0.27, 33.55], [-8.3, -14.8, 33.07], [-3.43, -14.06, 31.59], [-5.82, -13.46, 30.42], [-6.6, -0.69, 29.91], [-1.54, -0.11, 28.77], [-7.91, -15.06, 27.48], [-3.97, -13.91, 26.69], [-6.41, -13.49, 25.91]], "largest_force_eV_per_A": 0.048}, "run_times": ["structure search with the learned potential PET-MAD and D3 (232 atoms): 344 s on 16 vCPUs (AMD EPYC).", "r²SCAN+rVV10 potentials and edges of a bulk crystal in our DFT code, 2 runs (4 to 10 atoms): 6 to 8 s each on 16 vCPUs (AMD EPYC).", "HSE06 band edges of a bulk crystal in our DFT code, 2 runs (4 to 10 atoms): 8 to 19 s each on 16 vCPUs (AMD EPYC).", "r²SCAN+rVV10 relaxation of a slab in our DFT code, 3 runs (112 to 232 atoms): 96 to 2,864 s each on 16 vCPUs (AMD EPYC).", "r²SCAN+rVV10 single point of a slab in our DFT code (232 atoms): 2,034 s on 60 vCPUs (AMD EPYC).", "r²SCAN+rVV10 single point of a slab in our DFT code, 2 runs (112 to 120 atoms): 172 to 213 s each on 16 vCPUs (AMD EPYC)."]}